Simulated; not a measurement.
{"subject": "Segregation of Ta to the (10-13)[1-210] symmetric tilt boundary of Ru (hcp)", "series": ["Guests at the (10-13)[1-210] symmetric tilt boundary of Ru (hcp), in which the guest changes", "Ta at the grain boundaries of Ru (hcp), in which the boundary changes", "Ta at the (10-13)[1-210] symmetric tilt boundary of hcp metals, in which the host changes"], "method": "Plane-wave PAW r²SCAN, at a cutoff of 450 eV, with no spin–orbit coupling, zero-point energy or entropy. The periodic cell has 132 sites and one guest for every 0.67 nm² of the boundary, 8.1 Å from its images. Its size is fixed, and its second boundary, whose atoms are held, is 13.5 Å away. The learned potential PET-MAD proposed forms at the boundary from 22 starts. r²SCAN relaxed 7 of those forms, mostly the likeliest to be lowest. The perfect crystal, in a cell of 96 sites, was searched likewise. The starts had the guest both on sites and in holes, and an atom that it replaces goes to the perfect crystal. A guest beside a vacancy wasn't tried, and a large one may lie lower there. Relaxations ran to 0.015 eV/Å, looser than the program's default, on 6 k-points with a Gaussian smearing of 0.25 eV. Each energy is a single point on 30 k-points, at a smearing of 0.15 eV, with a search for lower electronic states, extrapolated to no smearing. In those the program solves a few k-points and interpolates to the rest, which isn't its default, and the search's trials take a coarser mesh. The other cells' meshes are about as dense. The other methods are such single points on r²SCAN's lowest structures, scaled to their own volume of Ru: PBEsol (360 eV, lengths × 0.9954) and RPBE (360 eV, lengths × 1.0116). Neighbours are an element's atoms up to 1.25 times as far as its nearest. A segregation energy is a form's energy less that of the guest's lowest form in the perfect crystal, so a negative one means that the boundary binds it. Whether the guest would dissolve or precipitate isn't tested.", "known_errors": "In our tests on 14 cases in metals, twice the area moved the lowest segregation energy by 0.04 eV on average (6% of the mean size, and at most 0.20 eV), and the change in the work of separation by 0.05 eV on average (5% of the mean size, and at most 0.39 eV). Harder searches on other potentials found a form over 0.05 eV lower, in the bulk or at the boundary, in none of 40 random cases, and on the faces in 1 of 40.", "lab_check": "This sort missed its lab check, of segregation energies in metals. Differences between guests' enthalpies in one metal were off by 0.43 eV, or 139% of their measured size. The median of three of our higher-energy boundaries stood for a polycrystal. Ours is the lowest site's energy at 0 K, while a measurement is made hot, and averages over many sites.", "clean_boundary": {"method": "r²SCAN", "crystal": "hcp", "disorientation_deg": 62.47, "energy_J_m2": 0.772, "excess_volume_A": 0.11, "work_of_separation_J_m2": 5.85, "roomiest_hole_radius_A": 2.06, "roomiest_hole_radius_in_the_bulk_A": 1.89, "repeat_in_coincidence_cells": 1, "found_by": "A search of 1,768 trials on interatomic potentials, ranked by the learned PET-MAD, varied the grains' slide, the boundary's number of atoms and its repeat, at the crystal's composition. r²SCAN relaxed the lowest candidates, and this is the lowest of those that ended soundly, or the simplest that ties with it."}, "in_the_perfect_crystal": [{"form": "in place of Ru", "r²SCAN": {"site_without_the_guest": {"neighbours": "12 Ru at a mean 2.67 Å", "Voronoi_volume_A3": 13.5}, "guest_to_neighbours_A": {"Ru": [2.68, 2.68, 2.68, 2.68, 2.68, 2.68, 2.74, 2.74, 2.74, 2.74, 2.74, 2.74]}, "guest_Voronoi_volume_A3": 14.0, "largest_move_of_the_host_A": 0.03, "guest_Bader_charge_e": 1.4}}], "at_the_boundary": [{"form": "in place of Ru, on the plane (the roomiest site)", "such_places_per_nm2": 4.5, "r²SCAN": {"site_without_the_guest": {"neighbours": "12 Ru at a mean 2.73 Å", "Voronoi_volume_A3": 14.6}, "guest_to_neighbours_A": {"Ru": [2.73, 2.73, 2.74, 2.74, 2.75, 2.75, 2.75, 2.75, 2.8, 2.8, 2.81, 2.81]}, "guest_Voronoi_volume_A3": 15.2, "largest_move_of_the_host_A": 0.04, "guest_Bader_charge_e": 1.41, "segregation_energy_eV": -0.58}}, {"form": "in place of Ru, 1.3 Å from the plane", "such_places_per_nm2": 9.0, "r²SCAN": {"site_without_the_guest": {"neighbours": "12 Ru at a mean 2.69 Å", "Voronoi_volume_A3": 13.7}, "guest_to_neighbours_A": {"Ru": [2.63, 2.68, 2.69, 2.69, 2.7, 2.7, 2.72, 2.72, 2.74, 2.74, 2.81, 2.82]}, "guest_Voronoi_volume_A3": 14.2, "largest_move_of_the_host_A": 0.06, "guest_Bader_charge_e": 1.4, "segregation_energy_eV": -0.22}}, {"form": "in place of Ru, 2.3 Å from the plane", "such_places_per_nm2": 9.0, "r²SCAN": {"site_without_the_guest": {"neighbours": "12 Ru at a mean 2.69 Å", "Voronoi_volume_A3": 13.7}, "guest_to_neighbours_A": {"Ru": [2.61, 2.69, 2.69, 2.72, 2.72, 2.73, 2.74, 2.74, 2.74, 2.75, 2.75, 2.76]}, "guest_Voronoi_volume_A3": 14.2, "largest_move_of_the_host_A": 0.06, "guest_Bader_charge_e": 1.38, "segregation_energy_eV": -0.14}}, {"form": "in place of Ru, 1.3 Å from the plane", "such_places_per_nm2": 9.0, "r²SCAN": {"site_without_the_guest": {"neighbours": "11 Ru at a mean 2.65 Å", "Voronoi_volume_A3": 13.8}, "guest_to_neighbours_A": {"Ru": [2.52, 2.65, 2.67, 2.67, 2.7, 2.71, 2.73, 2.74, 2.74, 2.76, 2.77]}, "guest_Voronoi_volume_A3": 14.5, "largest_move_of_the_host_A": 0.07, "guest_Bader_charge_e": 1.37, "segregation_energy_eV": -0.14}}, {"form": "in place of Ru, 3.6 Å from the plane", "such_places_per_nm2": 9.0, "r²SCAN": {"site_without_the_guest": {"neighbours": "12 Ru at a mean 2.68 Å", "Voronoi_volume_A3": 13.6}, "guest_to_neighbours_A": {"Ru": [2.66, 2.66, 2.67, 2.68, 2.69, 2.7, 2.72, 2.72, 2.75, 2.75, 2.76, 2.76]}, "guest_Voronoi_volume_A3": 14.1, "largest_move_of_the_host_A": 0.04, "guest_Bader_charge_e": 1.4, "segregation_energy_eV": -0.02}}, {"form": "in place of Ru, 2.6 Å from the plane", "such_places_per_nm2": 9.0, "r²SCAN": {"site_without_the_guest": {"neighbours": "12 Ru at a mean 2.67 Å", "Voronoi_volume_A3": 13.5}, "guest_to_neighbours_A": {"Ru": [2.63, 2.63, 2.66, 2.68, 2.68, 2.69, 2.73, 2.73, 2.74, 2.75, 2.8, 2.8]}, "guest_Voronoi_volume_A3": 14.0, "largest_move_of_the_host_A": 0.07, "guest_Bader_charge_e": 1.41, "segregation_energy_eV": 0.06}}, {"form": "in place of Ru, on the plane (the tightest site)", "such_places_per_nm2": 4.5, "r²SCAN": {"site_without_the_guest": {"neighbours": "12 Ru at a mean 2.67 Å", "Voronoi_volume_A3": 13.4}, "guest_to_neighbours_A": {"Ru": [2.65, 2.65, 2.66, 2.66, 2.66, 2.66, 2.74, 2.74, 2.74, 2.74, 2.75, 2.75]}, "guest_Voronoi_volume_A3": 13.9, "largest_move_of_the_host_A": 0.05, "guest_Bader_charge_e": 1.37, "segregation_energy_eV": 0.1}}], "lowest_form": {"segregation_energy_eV": {"r²SCAN": -0.58, "PBEsol": -0.61, "RPBE": -0.54}, "agreement": "The methods agree on the sign. In r²SCAN, PBEsol and RPBE the boundary binds the guest. They span 0.07 eV, or 11% of the largest."}, "cohesion": {"method": "The cell is parted at the weakest cut that was found for the clean boundary (others may be as weak) by 13 Å of vacuum, with a dipole correction, and relaxed. The change in the work of separation is the guest's energy on the faces less that in its lowest form at the boundary (Rice and Wang's measure), so a positive one strengthens it and a negative one embrittles it. This is ideal brittle parting, with no plasticity, and it matters only as far as the guest gathers there. r²SCAN relaxed 4 of the potential's forms on the faces.", "lab_check": "This sort passed its lab check, of the sign of a guest's effect on cohesion in metals. Most of those measurements are loose, and the size of the change is unchecked.", "doubts": ["Some of these results are doubtful; see the notes after them."], "with_the_guest_in_its_lowest_form_on_or_just_under_either_face": {"form": "in place of Ru, 0.9 Å beneath the outermost plane of a face, though open to the vacuum", "r²SCAN": {"site_without_the_guest": {"neighbours": "10 Ru at a mean 2.66 Å"}, "guest_to_neighbours_A": {"Ru": [2.61, 2.62, 2.62, 2.72, 2.72, 2.73, 2.73, 2.79, 2.79, 2.8]}, "largest_move_of_the_host_A": 0.1, "guest_Bader_charge_e": 1.33, "change_in_work_function_eV": -0.02, "segregation_energy_eV": -0.37}, "change_in_work_of_separation_eV_per_guest": {"r²SCAN": 0.21, "PBEsol": 0.18, "RPBE": 0.21}, "at_this_coverage": {"r²SCAN": {"J_m2": 0.05, "percent_of_the_clean_work": 0.9}}, "agreement": "The methods agree on the sign. In r²SCAN, PBEsol and RPBE it raises the work of separation of the boundary. They span 0.03 eV, or 14% of the largest."}, "with_the_guest_left_where_that_cut_finds_it": {"form": "in place of Ru, in the outermost plane of a face", "r²SCAN": {"site_without_the_guest": {"neighbours": "7 Ru at a mean 2.61 Å"}, "guest_to_neighbours_A": {"Ru": [2.56, 2.56, 2.58, 2.72, 2.72, 2.73, 2.73]}, "largest_move_of_the_host_A": 0.06, "guest_Bader_charge_e": 1.13, "change_in_work_function_eV": -0.16, "segregation_energy_eV": -0.2}, "change_in_work_of_separation_eV_per_guest": {"r²SCAN": 0.38, "PBEsol": 0.29, "RPBE": 0.43}, "at_this_coverage": {"r²SCAN": {"J_m2": 0.09, "percent_of_the_clean_work": 1.6}}, "agreement": "The methods agree on the sign. In r²SCAN, PBEsol and RPBE it raises the work of this parting, which isn't the easiest. They span 0.14 eV, or 33% of the largest."}, "notes_on_the_results": {"doubts": ["In r²SCAN, on the faces, the cell without the guest is magnetic, which may be an artefact."]}}, "structure": {"about": "The lowest form at the boundary, relaxed in r²SCAN, in Å, from the guest outwards. The boundary is normal to z.", "cell": [[8.112, 0.0, 0.0], [4.056, 8.217, 0.0], [0.0, 0.0, 26.949]], "atoms": "Ta 0.00 0.00 0.00; Ru 0.00 2.42 -1.27; Ru 0.00 2.42 1.27; Ru 2.74 -0.11 0.00; Ru -2.74 -0.11 0.00; Ru -1.36 0.37 2.36; Ru -1.36 0.37 -2.36; Ru 1.37 0.37 2.36; Ru 1.37 0.37 -2.36; Ru -1.35 -2.06 -1.35; Ru -1.34 -2.06 1.35; Ru 1.35 -2.06 -1.35; Ru 1.35 -2.06 1.35; Ru -2.69 2.37 -1.26; Ru -2.69 2.37 1.26; Ru 2.69 2.37 1.26; Ru 2.69 2.37 -1.26; Ru 0.00 -3.87 0.00; Ru 0.00 -1.65 3.57; Ru 0.00 -1.65 -3.57; Ru 0.00 2.10 3.84; Ru 0.00 2.11 -3.84; Ru 4.06 0.36 2.32; Ru 4.06 0.36 -2.32; Ru -4.05 -2.04 -1.34; Ru -4.05 -2.04 1.34; Ru -2.71 -3.88 0.00; Ru -2.70 -1.64 3.59; Ru -2.70 -1.64 -3.59; Ru 2.71 -1.64 3.59; Ru 2.71 -1.64 -3.59; Ru 0.00 -4.10 2.61; Ru 0.00 -4.10 -2.61; Ru -2.71 2.11 3.85; Ru -2.71 2.12 -3.85; Ru 2.71 2.11 3.85; Ru 2.71 2.12 -3.85; Ru -1.35 0.11 -5.02; Ru -1.35 0.11 5.02; Ru 1.35 0.11 -5.02; Ru 1.35 0.11 5.02; Ru -2.69 -4.08 -2.64; Ru -2.69 -4.08 2.64; Ru -1.35 -3.65 4.83; Ru -1.35 -3.65 -4.83; Ru 1.35 -3.65 4.83; Ru 1.35 -3.65 -4.83; Ru 4.06 0.12 5.01; Ru 4.06 0.12 -5.01; Ru 0.00 -1.88 6.23; Ru 0.00 -1.88 -6.23; Ru -5.40 -3.88 0.00; Ru -1.35 2.56 6.04; Ru 1.35 2.56 6.04; Ru -1.35 2.56 -6.04; Ru 1.36 2.56 -6.04; Ru -2.70 -1.88 6.24; Ru -2.70 -1.88 -6.24; Ru 2.71 -1.88 6.23; Ru 2.71 -1.88 -6.24; Ru -5.41 -4.08 -2.64; Ru 0.00 0.56 7.25; Ru -5.41 -4.08 2.64; Ru 0.00 0.56 -7.25; Ru -4.05 -3.66 -4.83; Ru -4.05 -3.66 4.83; Ru 4.06 2.56 6.04; Ru 4.06 2.56 -6.04; Ru -2.70 0.56 7.26; Ru -2.70 0.56 -7.26; Ru 2.71 0.56 7.26; Ru 2.71 0.56 -7.26; Ru -1.35 -3.87 -7.45; Ru 1.35 -3.87 -7.45; Ru -1.35 -3.88 7.45; Ru 1.35 -3.88 7.45; Ru -1.35 -1.43 8.48; Ru 1.35 -1.43 8.48; Ru -1.35 -1.43 -8.48; Ru 1.36 -1.43 -8.48; Ru -1.35 2.33 8.66; Ru 1.35 2.33 8.66; Ru -1.35 2.33 -8.66; Ru 1.35 2.33 -8.66; Ru -4.05 -3.88 -7.44; Ru -4.05 -3.88 7.44; Ru -4.05 -1.43 8.48; Ru -4.05 -1.43 -8.48; Ru 4.06 2.33 8.66; Ru 4.06 2.34 -8.66; Ru 0.00 0.33 9.90; Ru 0.00 0.33 -9.90; Ru 0.00 -3.43 9.64; Ru 0.00 -3.43 -9.64; Ru -2.70 0.33 9.90; Ru -2.70 0.33 -9.90; Ru 2.71 0.33 9.90; Ru 2.70 0.33 -9.90; Ru -2.70 -3.43 9.64; Ru -2.70 -3.43 -9.64; Ru 0.00 2.77 10.86; Ru 0.00 2.77 -10.86; Ru 1.35 -1.69 11.15; Ru -1.35 -1.69 11.15; Ru -1.35 -1.69 -11.16; Ru 1.35 -1.69 -11.16; Ru 2.71 2.77 10.86; Ru 2.71 2.77 -10.86; Ru -5.41 -3.43 9.64; Ru -5.41 -3.43 -9.64; Ru -4.06 -1.69 11.15; Ru -4.06 -1.69 -11.16; Ru -1.35 0.71 12.14; Ru 1.35 0.71 12.14; Ru -1.35 0.71 -12.14; Ru 1.35 0.71 -12.14; Ru 5.41 2.77 10.86; Ru 5.41 2.77 -10.86; Ru 0.00 -3.70 12.22; Ru 0.00 -3.70 -12.22; Ru 4.06 0.71 12.14; Ru 4.06 0.71 -12.14; Ru -2.70 -3.70 12.22; Ru -2.70 -3.70 -12.22; Ru 0.00 -1.22 13.47; Ru 0.00 2.55 13.47; Ru -2.70 -1.22 13.47; Ru 2.71 -1.22 13.47; Ru -5.41 -3.70 12.22; Ru -5.41 -3.70 -12.22; Ru -2.70 2.55 13.47; Ru 2.71 2.55 13.47"}, "run_times": ["relaxations with the learned potential PET-MAD, which propose the guest's sites, 3 runs (96 to 132 atoms): 68 to 176 s each on 16 vCPUs (AMD EPYC, Intel Xeon).", "r²SCAN relaxation, 14 runs (96 to 132 atoms): 79 to 644 s each on 8 vCPUs (AMD EPYC, Intel Xeon).", "r²SCAN single point, with a search for lower electronic states, in the DFT code, 2 runs (96 atoms): 659 to 825 s each on 8 vCPUs (AMD EPYC).", "PBEsol stresses of the perfect crystal, for its lattice, in the DFT code (2 atoms): 13 s on 16 vCPUs (AMD EPYC).", "PBEsol single point, with a search for lower electronic states, in the DFT code, 2 runs (96 atoms): 295 to 528 s each on 8 vCPUs (AMD EPYC).", "RPBE stresses of the perfect crystal, for its lattice, in the DFT code (2 atoms): 13 s on 16 vCPUs (AMD EPYC).", "RPBE single point, with a search for lower electronic states, in the DFT code, 2 runs (96 atoms): 255 to 564 s each on 8 vCPUs (AMD EPYC).", "r²SCAN single point, with a search for lower electronic states, in the DFT code, 8 runs (132 atoms): 688 to 1,159 s each on 16 vCPUs (AMD EPYC, Intel Xeon).", "PBEsol single point, with a search for lower electronic states, in the DFT code (132 atoms): 355 s on 16 vCPUs (AMD EPYC).", "PBEsol single point, with a search for lower electronic states, in the DFT code, 4 runs (132 atoms): 26 to 39 s each on one H200.", "RPBE single point, with a search for lower electronic states, in the DFT code (132 atoms): 315 s on 16 vCPUs (AMD EPYC).", "RPBE single point, with a search for lower electronic states, in the DFT code, 4 runs (132 atoms): 26 to 37 s each on one H200.", "r²SCAN relaxation, 5 runs (132 atoms): 252 to 528 s each on 16 vCPUs (AMD EPYC, Intel Xeon).", "r²SCAN single point, with a search for lower electronic states, in the DFT code, 4 runs (132 atoms): 160 to 303 s each on one H200."]}